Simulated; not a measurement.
{"formula": "Sc4Ag3Al", "space_group": "R-3m", "property": "plasma frequency and Fermi velocity", "method": {"name": "r²SCAN", "program": "The DFT code and BoltzTraP2 26.3.1", "known_error": "In our tests on 28 metals, its plasma frequencies missed the measured ones by 13% in the median and were mostly too high, most of all in the magnets Fe and FeSn, at 1.7 and 2.6 times the measured."}, "notes": ["BoltzTraP2 interpolated the bands from 396 irreducible k-points. The sums over the Fermi surface are at 300 K, without spin–orbit coupling. The plasma frequency is Drude's, unscreened. All electrons are taken to have one mean free path λ, which isn't calculated. Correlations that make electrons heavier are left out."], "structure": {"cell": {"a": 4.824, "c": 23.666}, "sites": [["Sc", "6c", 0, 0, 0.1238], ["Sc", "6c", 0, 0, 0.3743], ["Ag", "3a", 0, 0, 0], ["Ag", "6c", 0, 0, 0.2461], ["Al", "3b", 0, 0, 0.5]], "relaxed_in": "r²SCAN", "starting_structure": "a guess, made by putting other elements into a known structure and scaling its cell"}, "values": {"plasma_frequency_eV": 4.11, "rms_fermi_velocity_1e5_m_per_s": 4.28, "resistivity_times_mean_free_path_1e-16_ohm_m2": 13.0, "lowest_plasma_frequency_eV": 3.67, "highest_plasma_frequency_eV": 4.31, "resistivity_times_mean_free_path_along_best_axis_1e-16_ohm_m2": 11.9, "resistivity_times_mean_free_path_along_worst_axis_1e-16_ohm_m2": 15.9}, "ground_state": {"method": "r²SCAN", "program": "dft", "energy_above_hull_meV_per_atom": 3, "magnetic_order": "none"}, "notes_on_the_results": {"notes": ["The plasma frequency is 4.31 eV in the ab plane and 3.67 along c, with a root mean square of 4.11. On their own k-mesh, these sums have 0.70 states per eV and atom at the Fermi level.", "The resistivity times λ is 11.9 × 10⁻¹⁶ Ω m² in the ab plane and 15.9 along c, with a harmonic mean of 13.0."]}, "run_times": {"this_property": ["r²SCAN single point with band energies, 2 runs (8 atoms, 256 k-points): 16 s (bands at 58 k-points) and 21 s (bands at 144 k-points) on 4 vCPUs (Intel Xeon).", "r²SCAN single point with band energies, 3 runs (8 atoms, 256 k-points): from 6 s (bands at 396 k-points) to 8 s (bands at 320 k-points) on 16 vCPUs (AMD EPYC), summing to 22 s.", "BoltzTraP2, band interpolation and Boltzmann transport, 3 runs (8 atoms, 6 bands): from 4 s (144 irreducible k-points) to 6 s (396 irreducible k-points) on 4 vCPUs (AMD EPYC), summing to 15 s.", "Together these used 9.3 vCPU-minutes."]}}